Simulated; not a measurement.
{"formula": "ZnCm2(SO4)2(TeO3)2", "space_group": "P-1", "property": "effective masses", "method": {"name": "r²SCAN without spin–orbit coupling or phonons, as the bare bands' conductivity masses, averaged over each edge's carriers at 300 K", "program": "The DFT code and BoltzTraP2 26.3.1"}, "notes": ["A carrier's mass is the harmonic mean over directions.", "The distance to the next band is the least at one k-point, among the states within 0.1 eV of the edge.", "The moments are held in their order, which a real crystal may have lost at 300 K. Another order, even of nearly the same energy, can halve or double a heavy mass.", "Values are capped at 50 mₑ. A heavier mass is only rough, and the interpolation's noise can make it far too light.", "In reality an actinide's 5f bands are much changed by spin–orbit coupling and by correlation, which are left out, so the figures for any edge that is made of them are only a rough guide.", "Coordinates of k are in the reciprocal axes of the conventional cell.", "The remaining notes are on the crystal's structure and ground state.", "Nearly all the compounds of Cm from which the hull is built are copies of like elements' compounds, so a missing competing phase is likelier than usual.", "The gap in r²SCAN is typically 20 to 30% too narrow, by our tests.", "With spin–orbit coupling a gap in r²SCAN is usually too narrow, so it needn't be nearer the real one than the gap without.", "r²SCAN can choose the wrong magnetic order, or give one to a crystal that really has none."], "caution": "Some of these results are doubtful; see the notes after them.", "structure": {"cell": {"a": 5.328, "b": 7.966, "c": 8.228, "alpha": 64.04, "beta": 73.13, "gamma": 85.75}, "sites": [["Zn", "1a", 0, 0, 0], ["Cm", "2i", 0.0846, 0.2511, 0.5164], ["Te", "2i", 0.4828, 0.7323, 0.1556], ["S", "2i", 0.2322, 0.7516, 0.7551], ["O", "2i", 0.1005, 0.5915, 0.7615], ["O", "2i", 0.1234, 0.7746, 0.9294], ["O", "2i", 0.1822, 0.9192, 0.5902], ["O", "2i", 0.251, 0.9243, 0.1604], ["O", "2i", 0.2567, 0.5653, 0.3889], ["O", "2i", 0.2814, 0.191, 0.7556], ["O", "2i", 0.4833, 0.2715, 0.2755]], "relaxed_in": "r²SCAN", "starting_structure": "a guess, made by putting other elements into another crystal's structure, with its cell estimated from like compounds, by learned potentials and a fit to DFT's volumes"}, "values": {"electron_mass_mₑ": 8.2, "electron_masses_by_direction_mₑ": {"at 2° from [11−1]": 3.5, "at 21° from a": 14, "at 9° from [1−1−1]": "over 50"}, "electron_density_of_states_mass_mₑ": 9.2, "effective_density_of_conduction_states_at_300_K_per_cm3": 7.1e+20, "conduction_bottom_at": "zone-boundary point k = (0.5, −0.5, 0)", "distance_to_the_next_conduction_band_of_its_spin_eV": 0.03, "hole_mass_mₑ": 19, "hole_masses_by_direction_mₑ": {"at 22° from a": 11, "at 17° from the normal to the ab plane": 19, "at 19° from b": "over 50"}, "hole_density_of_states_mass_mₑ": 15, "effective_density_of_valence_states_at_300_K_per_cm3": 1.5e+21, "valence_top_at": "near k = (−0.14, 0.27, 0.25)", "distance_to_the_next_valence_band_of_its_spin_eV": 0.0}, "ground_state": {"method": "r²SCAN", "program": "dft", "energy_above_hull_meV_per_atom": 0, "magnetic_order": "antiferromagnetic"}, "notes_on_the_results": {"notes": ["Electrons, whose edge lies at the zone-boundary point k = (0.5, −0.5, 0): 3.45 mₑ at 2° from [11−1], 14.5 at 21° from a and 100 at 9° from [1−1−1], with a harmonic mean of 8.16. Their density-of-states mass, with all bands and valleys, is 9.25 mₑ. At the edge's own wavevector, the next band of its spin lies 0.11 eV higher. Among the states within 0.1 eV of the edge, that vertical distance falls to about 0.03 eV.", "Holes, whose edge lies at a point near k = (−0.14, 0.27, 0.25): 10.6 mₑ at 22° from a, 19.1 at 17° from the normal to the ab plane and 71 at 19° from b, with a harmonic mean of 18.6. Their density-of-states mass, with all bands and valleys, is 15.2 mₑ. At the edge's own wavevector, the next band of its spin lies 0.11 eV lower. Among the states within 0.1 eV of the edge, that vertical distance falls to zero."], "on_the_method": {"known_error": "We have no test on magnets or on bands as narrow as its electrons' and holes', whose masses depend strongly on the functional, and whose real carriers often hop as small polarons."}}, "run_times": {"this_property": ["r²SCAN single point with band energies, 6 runs (21 atoms, 140 k-points, spin-polarised): from 72 s (bands at 2 k-points) to 8.0 min (bands at 303 k-points) on 16 vCPUs, summing to 24 min.", "BoltzTraP2, band interpolation and Boltzmann transport (21 atoms, 30 bands, 371 irreducible k-points): 11 s on 4 vCPUs (AMD EPYC).", "Together these used 6.4 vCPU-hours."]}}